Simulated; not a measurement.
{"material": "Pm-3m PdCu₃(100) on I4/mcm Ba₃SiO₅(001)", "family": "metals on semiconductors and insulators", "design": {"substrate": "Ba3SiO5", "film": "PdCu3", "fit": 1}, "method": "One abrupt interface between two stoichiometric slabs in vacuum, at 0 K, with the film strained to the substrate. Indices are on the axes of each space group's standard setting. Each crystal was relaxed beforehand in r²SCAN+rVV10 in VASP. The learned potential PET-MAD ranked its faces and endings, and with D3 chose the arrangement, and but for magnetic metals and some other magnets set the film's thinning and inner displacements and each slab's far face, which DFT holds as they are. r²SCAN+rVV10 in our DFT code (PAW, 480 eV, dipole correction) relaxed up to 6 Å on each side of the interface, and the same atoms of each slab alone, for up to three pairs of endings. The values are those of the pair with the highest work of separation less the cost of its two cuts, which is the potential's less what the bare slabs gain in DFT. Band edges are those of the unstrained bulk crystals in HSE06, plus any spin–orbit shift from r²SCAN in VASP, lined up by the atoms' potentials in each slab's middle, and followed to the interface along any field there.", "check_against_measurements": {"summary": "The barriers were compared with published measurements on 249 pairs, whatever face was measured and with a pair's two barriers related by its measured gap, and were 0.45 eV off for electrons and 0.53 for holes (root mean square), with the largest misses on wide gaps. Their differences between two substrates under one metal beat predicting none, though for electrons only narrowly without the gaps of over 5 eV, but those between two metals on one substrate didn't: they were 0.44 eV off against 0.38, though 70% of those measured at 0.2 eV or more had the right sign. The works were compared with those of 62 pairs, mostly from liquid drops on ceramics or glass and then raised by 28% (the median by which the solid metals' calculated surface energies exceed their liquids' measured surface tensions), and were 0.76 J/m² too high on average, most of all on nitrides, SiC and diamond, and their differences were worse than predicting none (1.04 against 0.54 J/m²). The dipole is unchecked. Where two metals' barriers were calculated to differ by 0.65 eV or more, the measured difference was typically a third of that, so a ranking of metals is the calculation's, and may not hold in real contacts. The 25 electron barriers that were calculated at 0.6 eV or less, with 1.5 eV or more for holes, were 0.5 eV too low on average. About a fifth of the library was added after this comparison: most of its magnets, ordered alloys and semimetals, every crystal of over 24 atoms, and those with Pr, Nd or a noble gas. Eleven electron barriers with those metals, seven of them Cr's, were then 0.77 eV off, or 0.43 without Cr on BN, which was 2.2 eV too low. Three more were stopped unfinished.", "properties": {"electron barrier": {"bar": "missed, with an error in a change of substrate of 0.63 eV, against a bar of 0.40 and 1.31 for predicting no change", "least_change_taken_as_resolved": "0.65 eV"}, "hole barrier": {"bar": "missed, with an error in a change of substrate of 0.80 eV, against a bar of 0.40 and 1.71 for predicting no change", "least_change_taken_as_resolved": "0.8 eV"}}, "failed": {"a barrier's change between two metals on one substrate": "an error of 0.44 eV, against a bar of 0.40 and 0.38 for predicting no change", "work of separation": "an error in a change of 1.04 J/m², against a bar of 0.45 and 0.54 for predicting no change"}}, "known_limit": "Against measurements of liquid metals on crystals with a gap, this method's works of separation did worse than predicting no change. They are those of ideal, clean faces, and can be many times the measured ones, above all on diamond, SiC and nitrides. Our DFT code often warns that a k-mesh, which is shifted off Γ, lacks the crystal's symmetry. For 107 bulk crystals with that warning, the HSE06 gaps were within 0.1 eV of VASP's. Its effect on the slabs is untested.", "warnings": ["Nothing tests how far the two crystals would react in time, or whether this interface could be grown. Other faces, endings or oxygen contents can give very different values."], "caution": "Some of these results are doubtful; see the notes after them.", "substrate": {"formula": "Ba3SiO5", "space_group": "I4/mcm", "lattice_lengths_A": [7.252, 7.252, 11.241], "face": "(001)", "cells_in_the_ending": 1, "outer_planes_before_relaxing": "Ba₂O, O₄ at 1.8 Å, Ba₂Si₂ at 2.8 Å (the cut goes through a plane of Ba₄O₂, and leaves it partly filled, with Ba₂O)", "on_the_relaxed_bare_face": "each element's outermost atom lies at a depth of 0.0 Å for O, 0.1 Å for Ba and 2.6 Å for Si", "hse06_gap_eV": 4.94, "r2scan_rvv10_gap_without_spin_orbit_coupling_eV": 3.93, "spin_orbit_coupling_included": true, "bare_ionisation_energy_eV": 2.91, "bare_electron_affinity_eV": -2.03}, "film": {"formula": "PdCu3", "space_group": "Pm-3m", "lattice_lengths_A": [3.665, 3.665, 3.665], "face": "(100)", "cells_in_the_ending": 1, "outer_planes_before_relaxing": "PdCu, Cu₂ at 1.8 Å", "on_the_relaxed_bare_face": "each element's outermost atom lies at a depth of 0.0 Å for Pd and 0.1 Å for Cu", "note": "The lattice lengths are the unstrained crystal's, and the bare levels the strained film's.", "bare_work_function_eV": 4.97}, "fit": "4 cells of PdCu₃(100) on 1 of Ba₃SiO₅(001), with [001] along [100], in 52.6 Å² and 136 atoms; the film is strained by −1.1% and −1.1% in the plane and +1.5% along its normal", "values": {"electron_barrier_eV": 3.29, "hole_barrier_eV": 1.65, "work_of_separation_J_per_m2": 1.08, "shortest_distance_across_A": 1.89, "interface_dipole_eV": 3.71}, "standard_errors": {"work_of_separation_J_per_m2": 0.01, "electron_barrier_eV": 0.2, "hole_barrier_eV": 0.2, "interface_dipole_eV": 0.06, "shortest_distance_across_A": 0.03}, "definitions": {"electron_barrier_eV": "The substrate's conduction edge less the Fermi level.", "hole_barrier_eV": "The Fermi level less the substrate's valence edge.", "work_of_separation_J_per_m2": "The energy to part the interface into two relaxed slabs, with the film still strained.", "shortest_distance_across_A": "The shortest distance between an atom of the substrate and one of the film.", "interface_dipole_eV": "How far joining raises the film's levels against the substrate's, from where a common vacuum level puts them.", "standard_errors": "Rough allowances for tied endings, a field in a slab, charge in r²SCAN's bands or a semimetal's gap on the k-mesh. They aren't statistical, and leave out the method's own error."}, "search": ["the learned potential PET-MAD, with D3's dispersion, relaxed 32 placings of 2 pairs of endings, and has a work of separation of 1.04 J/m² for this one", "Ba₃SiO₅ ends, before relaxing and in one cell of its face, in Ba₂O, O₄ at 1.8 Å, Ba₂Si₂ at 2.8 Å (the cut goes through a plane of Ba₄O₂, and leaves it partly filled, with Ba₂O)", "PdCu₃ ends, before relaxing and in one cell of its face, in PdCu, Cu₂ at 1.8 Å"], "other_endings": ["in the same DFT with PdCu₃ ending in Cu₂, PdCu at 1.8 Å, which ranks 0.02 J/m² behind: electron barrier 2.88 eV, hole barrier 2.06 eV, dipole +3.84 eV and work of separation 1.06 J/m², with a bare work function of 4.69 eV for PdCu₃ and Cu–O nearest across (its joined cell's furthest atom, of O, moved 0.97 Å; less sure, for states deep in a bare slab's gap)", "another pair of endings ties with the first, in this ranking or in the potential's alone, so its values could have come first"], "bonding": "shortest distance across 1.89 Å (Cu–O, the film's atom first); contacts within 1.17 times their covalent radii and 0.7 Å of both atoms' shortest: Cu–O 1.9 per nm² at 1.89 Å, Pd–O 1.9 per nm² at 2.20 Å, Pd–Ba 3.8 per nm² at 2.94–3.21 Å, Cu–Ba 3.8 per nm² at 3.11–3.54 Å", "structure": {"cell_A": [[7.252, 0.0, 0.0], [0.0, 7.252, 0.0], [0.0, 0.0, 51.2]], "symbols": "Ba Ba O O O O O Ba Ba Si Si O O O O Ba Ba Ba Ba O O O O O O Ba Ba Si Si O O O O Ba Ba Ba Ba O O O O O O Ba Ba Si Si O O O O Ba Ba Ba Ba O O O O O O Ba Ba Si Si O O O O Ba Ba O Cu Cu Pd Cu Cu Cu Pd Cu Cu Cu Pd Cu Cu Cu Pd Cu Cu Cu Pd Cu Cu Cu Pd Cu Cu Cu Pd Cu Cu Cu Pd Cu Cu Cu Pd Cu Cu Cu Pd Cu Cu Cu Pd Cu Cu Cu Pd Cu Cu Cu Pd Cu Cu Cu Pd Cu Cu Cu Pd Cu Cu Cu Pd Cu", "substrate_atoms": 72, "positions_from_the_learned_potential_A": [[6.09, 1.93, 6.79], [1.16, 5.32, 6.79], [7.24, 7.24, 6.73], [4.51, 1.06, 8.5], [6.27, 4.45, 8.39], [2.74, 6.19, 8.48], [0.99, 2.77, 8.41], [0.0, 0.0, 9.52], [3.63, 3.63, 9.46], [0.0, 3.62, 9.39], [3.63, 7.25, 9.37], [6.38, 2.66, 10.4], [4.6, 6.38, 10.4], [0.88, 4.6, 10.39], [2.65, 0.86, 10.4], [2.31, 5.93, 12.2], [4.94, 1.32, 12.2], [1.32, 2.31, 12.2], [5.93, 4.94, 12.2], [3.63, 3.63, 12.2], [0.0, 0.0, 12.2], [0.93, 4.55, 14.03], [2.7, 0.93, 14.03], [6.32, 2.7, 14.03], [4.55, 6.32, 14.03], [3.63, 3.63, 15.01], [0.0, 0.0, 15.01], [3.63, 0.0, 15.01], [0.0, 3.63, 15.01], [2.7, 6.32, 16.0], [0.93, 2.7, 16.0], [4.55, 0.93, 16.0], [6.32, 4.55, 16.0], [5.93, 2.31, 17.82], [1.32, 4.94, 17.82], [4.94, 5.93, 17.82], [2.31, 1.32, 17.82], [0.0, 0.0, 17.82], [3.63, 3.63, 17.82], [4.55, 0.93, 19.65], [6.32, 4.55, 19.65], [2.7, 6.32, 19.65], [0.93, 2.7, 19.65], [0.0, 0.0, 20.64], [3.63, 3.63, 20.64], [0.0, 3.63, 20.64], [3.63, 0.0, 20.64], [6.32, 2.7, 21.62], [4.55, 6.32, 21.62], [0.93, 4.55, 21.62], [2.7, 0.93, 21.62], [2.31, 5.94, 23.45], [4.94, 1.31, 23.45], [1.3, 2.32, 23.47], [5.95, 4.94, 23.46], [3.62, 3.62, 23.51], [7.25, 0.01, 23.49], [0.92, 4.55, 25.23], [2.65, 0.86, 25.27], [6.33, 2.71, 25.23], [4.58, 6.37, 25.21], [3.63, 3.64, 26.12], [7.22, 0.02, 26.17], [3.64, 7.23, 26.26], [7.25, 3.64, 26.27], [2.81, 6.23, 27.24], [0.97, 2.66, 27.13], [4.52, 0.96, 27.22], [6.26, 4.62, 27.11], [4.87, 5.63, 28.93], [2.4, 1.61, 28.89], [3.66, 3.59, 29.91], [4.37, 4.58, 44.47], [2.55, 2.76, 44.47], [2.56, 4.58, 42.67], [4.37, 2.76, 42.66], [4.37, 4.58, 40.82], [2.56, 2.77, 40.82], [2.56, 4.58, 38.99], [4.37, 2.77, 38.99], [4.37, 4.58, 37.13], [2.56, 2.77, 37.13], [2.56, 4.57, 35.31], [4.37, 2.77, 35.32], [4.36, 4.53, 33.45], [2.58, 2.79, 33.45], [2.54, 4.58, 31.5], [4.43, 2.75, 31.45], [0.74, 4.58, 44.47], [6.18, 2.76, 44.47], [6.18, 4.58, 42.67], [0.74, 2.76, 42.66], [0.74, 4.58, 40.82], [6.18, 2.77, 40.82], [6.18, 4.58, 38.99], [0.75, 2.77, 38.99], [0.75, 4.58, 37.13], [6.18, 2.77, 37.13], [6.19, 4.57, 35.29], [0.75, 2.76, 35.29], [0.78, 4.58, 33.45], [6.15, 2.76, 33.42], [6.22, 4.62, 31.65], [0.72, 2.75, 31.77], [4.37, 0.95, 44.47], [2.55, 6.39, 44.47], [2.56, 0.95, 42.67], [4.37, 6.39, 42.66], [4.37, 0.95, 40.82], [2.56, 6.39, 40.82], [2.56, 0.95, 38.99], [4.37, 6.39, 38.99], [4.37, 0.95, 37.13], [2.56, 6.39, 37.13], [2.56, 0.95, 35.29], [4.37, 6.39, 35.28], [4.4, 1.03, 33.45], [2.52, 6.34, 33.48], [2.55, 0.92, 31.7], [4.36, 6.4, 31.89], [0.74, 0.95, 44.47], [6.18, 6.39, 44.47], [6.18, 0.95, 42.67], [0.74, 6.39, 42.66], [0.74, 0.95, 40.82], [6.18, 6.39, 40.82], [6.18, 0.95, 38.99], [0.75, 6.39, 38.99], [0.75, 0.95, 37.13], [6.18, 6.39, 37.13], [6.18, 0.96, 35.31], [0.74, 6.39, 35.33], [0.72, 0.95, 33.48], [6.21, 6.4, 33.49], [6.2, 0.9, 31.57], [0.77, 6.39, 31.71]], "relaxed_positions_A": [[6.09, 1.93, 6.79], [1.16, 5.32, 6.79], [7.24, 7.24, 6.73], [4.51, 1.06, 8.5], [6.27, 4.45, 8.39], [2.74, 6.19, 8.48], [0.99, 2.77, 8.41], [0.0, 0.0, 9.52], [3.63, 3.63, 9.46], [0.0, 3.62, 9.39], [3.63, 7.25, 9.37], [6.38, 2.66, 10.4], [4.6, 6.38, 10.4], [0.88, 4.6, 10.39], [2.65, 0.86, 10.4], [2.31, 5.93, 12.2], [4.94, 1.32, 12.2], [1.32, 2.31, 12.2], [5.93, 4.94, 12.2], [3.63, 3.63, 12.2], [0.0, 0.0, 12.2], [0.93, 4.55, 14.03], [2.7, 0.93, 14.03], [6.32, 2.7, 14.03], [4.55, 6.32, 14.03], [3.63, 3.63, 15.01], [0.0, 0.0, 15.01], [3.63, 0.0, 15.01], [0.0, 3.63, 15.01], [2.7, 6.32, 16.0], [0.93, 2.7, 16.0], [4.55, 0.93, 16.0], [6.32, 4.55, 16.0], [5.93, 2.31, 17.82], [1.32, 4.94, 17.82], [4.94, 5.93, 17.82], [2.31, 1.32, 17.82], [0.0, 0.0, 17.82], [3.63, 3.63, 17.82], [4.55, 0.93, 19.65], [6.32, 4.55, 19.65], [2.7, 6.32, 19.65], [0.93, 2.7, 19.65], [0.0, 0.0, 20.64], [3.63, 3.63, 20.64], [0.0, 3.63, 20.64], [3.63, 0.0, 20.64], [6.32, 2.7, 21.62], [4.55, 6.32, 21.62], [0.93, 4.55, 21.62], [2.7, 0.93, 21.62], [2.31, 5.95, 23.45], [4.94, 1.3, 23.45], [1.29, 2.32, 23.47], [5.96, 4.93, 23.46], [3.62, 3.62, 23.5], [7.25, 0.01, 23.51], [0.93, 4.55, 25.22], [2.67, 0.88, 25.27], [6.32, 2.72, 25.22], [4.57, 6.35, 25.21], [3.63, 3.64, 26.09], [7.23, 0.01, 26.18], [3.64, 7.23, 26.25], [7.25, 3.64, 26.26], [2.78, 6.25, 27.24], [0.97, 2.65, 27.11], [4.54, 0.94, 27.22], [6.27, 4.63, 27.1], [4.84, 5.59, 28.92], [2.43, 1.64, 28.87], [3.7, 3.56, 29.95], [4.36, 4.58, 44.52], [2.55, 2.77, 44.52], [2.55, 4.58, 42.73], [4.36, 2.77, 42.72], [4.36, 4.58, 40.88], [2.55, 2.77, 40.88], [2.55, 4.58, 39.05], [4.37, 2.77, 39.05], [4.37, 4.58, 37.19], [2.55, 2.77, 37.19], [2.55, 4.58, 35.35], [4.37, 2.77, 35.34], [4.36, 4.54, 33.47], [2.57, 2.79, 33.47], [2.55, 4.57, 31.53], [4.44, 2.74, 31.49], [0.74, 4.58, 44.52], [6.17, 2.77, 44.52], [6.17, 4.58, 42.73], [0.74, 2.77, 42.72], [0.74, 4.58, 40.88], [6.18, 2.77, 40.88], [6.18, 4.58, 39.05], [0.74, 2.77, 39.05], [0.74, 4.58, 37.19], [6.18, 2.77, 37.19], [6.18, 4.58, 35.34], [0.74, 2.77, 35.33], [0.77, 4.58, 33.48], [6.15, 2.76, 33.46], [6.22, 4.62, 31.66], [0.72, 2.75, 31.76], [4.36, 0.96, 44.52], [2.55, 6.4, 44.52], [2.55, 0.96, 42.73], [4.36, 6.4, 42.72], [4.36, 0.96, 40.88], [2.55, 6.4, 40.88], [2.55, 0.96, 39.05], [4.37, 6.4, 39.05], [4.37, 0.96, 37.19], [2.55, 6.4, 37.19], [2.56, 0.96, 35.33], [4.37, 6.39, 35.32], [4.39, 1.02, 33.49], [2.53, 6.35, 33.51], [2.54, 0.92, 31.72], [4.36, 6.41, 31.89], [0.74, 0.96, 44.52], [6.17, 6.4, 44.52], [6.17, 0.96, 42.73], [0.74, 6.4, 42.72], [0.74, 0.96, 40.88], [6.18, 6.4, 40.88], [6.18, 0.96, 39.05], [0.74, 6.4, 39.05], [0.74, 0.96, 37.19], [6.18, 6.4, 37.19], [6.18, 0.96, 35.35], [0.74, 6.4, 35.36], [0.72, 0.96, 33.51], [6.2, 6.39, 33.52], [6.21, 0.9, 31.61], [0.77, 6.38, 31.74]], "largest_force_eV_per_A": 0.054}, "notes_on_the_results": {"warnings": ["Alone, the slab of Ba₃SiO₅ has states deep in its gap, as a face that isn't fully reconstructed does. Its bare levels, the dipole and the work may therefore be far from a real surface's, and so may the line-up where the crystals hardly bond."]}, "run_times": ["structure search with the learned potential PET-MAD and D3 (136 atoms): 278 s on 16 vCPUs (AMD EPYC).", "r²SCAN+rVV10 potentials and edges of a bulk crystal in our DFT code (18 atoms): 9 s on 16 vCPUs (AMD EPYC).", "HSE06 band edges of a bulk crystal in our DFT code (18 atoms): 22 s on 16 vCPUs (Intel Xeon).", "r²SCAN+rVV10 relaxation of a slab in our DFT code, 5 runs (64 to 136 atoms): 45 to 1,680 s each on 16 vCPUs (AMD EPYC, Intel Xeon).", "r²SCAN+rVV10 single point of a slab in our DFT code, 2 runs (136 atoms): 700 to 1,314 s each on 60 vCPUs (Intel Xeon).", "r²SCAN+rVV10 single point of a slab in our DFT code, 3 runs (64 to 72 atoms): 82 to 237 s each on 16 vCPUs (AMD EPYC)."]}